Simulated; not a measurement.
{"formula": "Ca2PdSn", "space_group": "Amm2", "property": "plasma frequency and Fermi velocity", "method": {"name": "r²SCAN", "program": "The DFT code and BoltzTraP2 26.3.1", "known_error": "In our tests on 28 metals, its plasma frequencies missed the measured ones by 13% in the median and were mostly too high, most of all in the magnets Fe and FeSn, at 1.7 and 2.6 times the measured."}, "notes": ["BoltzTraP2 interpolated the bands from 308 irreducible k-points. The sums over the Fermi surface are at 300 K, without spin–orbit coupling. The plasma frequency is Drude's, unscreened. All electrons are taken to have one mean free path λ, which isn't calculated. Correlations that make electrons heavier are left out."], "structure": {"cell": {"a": 4.383, "b": 4.708, "c": 10.747}, "sites": [["Ca", "2a", 0, 0, 0], ["Ca", "2b", 0.5, 0, 0.2845], ["Pd", "2a", 0, 0, 0.7192], ["Sn", "2b", 0.5, 0, 0.5823]], "relaxed_in": "r²SCAN", "starting_structure": "a guess, made by putting other elements into a known structure and scaling its cell"}, "values": {"plasma_frequency_eV": 3.72, "rms_fermi_velocity_1e5_m_per_s": 5.29, "resistivity_times_mean_free_path_1e-16_ohm_m2": 20.1, "lowest_plasma_frequency_eV": 2.52, "highest_plasma_frequency_eV": 5.35, "resistivity_times_mean_free_path_along_best_axis_1e-16_ohm_m2": 11.0, "resistivity_times_mean_free_path_along_worst_axis_1e-16_ohm_m2": 36.0}, "ground_state": {"method": "r²SCAN", "program": "dft", "energy_above_hull_meV_per_atom": 128, "magnetic_order": "none"}, "notes_on_the_results": {"notes": ["The plasma frequency is 5.35 eV along a, 2.57 along c and 2.52 along b, with a root mean square of 3.72. On their own k-mesh, these sums have 0.53 states per eV and atom at the Fermi level.", "The resistivity times λ is 11.0 × 10⁻¹⁶ Ω m² along a, 32.9 along b and 36.0 along c, with a harmonic mean of 20.1."]}, "run_times": {"this_property": ["r²SCAN single point with band energies, 3 runs (4 atoms, 420 k-points): from 16 s (bands at 125 k-points) to 27 s (bands at 320 k-points) on 4 vCPUs (AMD EPYC), summing to 64 s.", "BoltzTraP2, band interpolation and Boltzmann transport, 2 runs (4 atoms, 4 bands): 5 s (125 irreducible k-points) and 5 s (308 irreducible k-points) on 4 vCPUs (AMD EPYC).", "Together these used 4.9 vCPU-minutes."]}}